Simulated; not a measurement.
{"formula": "V12MoRu3", "space_group": "P4/mmm", "property": "plasma frequency and Fermi velocity", "method": {"name": "r²SCAN", "program": "The DFT code and BoltzTraP2 26.3.1", "known_error": "In our tests on 28 metals, its plasma frequencies missed the measured ones by 13% in the median and were mostly too high, most of all in the magnets Fe and FeSn, at 1.7 and 2.6 times the measured."}, "notes": ["BoltzTraP2 interpolated the bands from 4048 irreducible k-points. The sums over the Fermi surface are at 300 K, without spin–orbit coupling. The plasma frequency is Drude's, unscreened. All electrons are taken to have one mean free path λ, which isn't calculated. Correlations that make electrons heavier are left out."], "values": {"plasma_frequency_eV": 5.22, "rms_fermi_velocity_1e5_m_per_s": 4.65, "resistivity_times_mean_free_path_1e-16_ohm_m2": 9.41, "lowest_plasma_frequency_eV": 4.67, "highest_plasma_frequency_eV": 5.47, "resistivity_times_mean_free_path_along_best_axis_1e-16_ohm_m2": 8.52, "resistivity_times_mean_free_path_along_worst_axis_1e-16_ohm_m2": 11.9}, "structure": {"cell": {"a": 4.218, "c": 11.957}, "sites": [["V", "1a", 0, 0, 0], ["V", "1b", 0, 0, 0.5], ["V", "2g", 0, 0, 0.2524], ["V", "4i", 0, 0.5, 0.1266], ["V", "4i", 0, 0.5, 0.3758], ["Mo", "1c", 0.5, 0.5, 0], ["Ru", "1d", 0.5, 0.5, 0.5], ["Ru", "2h", 0.5, 0.5, 0.252]], "relaxed_in": "r²SCAN", "starting_structure": "a guess, made by putting other elements into another crystal's structure, and relaxing or resizing it with learned potentials"}, "ground_state": {"method": "r²SCAN", "program": "dft", "energy_above_hull_meV_per_atom": 13, "magnetic_order": "none"}, "notes_on_the_results": {"notes": ["The plasma frequency is 5.47 eV in the ab plane and 4.67 along c, with a root mean square of 5.22. On their own k-mesh, these sums have 0.64 states per eV and atom at the Fermi level.", "The resistivity times λ is 8.52 × 10⁻¹⁶ Ω m² in the ab plane and 11.9 along c, with a harmonic mean of 9.41."]}, "run_times": {"this_property": ["r²SCAN single point with band energies, 16 runs (16 atoms, 200 k-points): from 6 s (bands at 50 k-points) to 2.3 min (bands at 809 k-points) on 16 vCPUs, summing to 13 min.", "BoltzTraP2, band interpolation and Boltzmann transport, 5 runs (16 atoms): from 7 s (16 bands, 50 irreducible k-points) to 30 s (17 bands, 1,598 irreducible k-points) on 4 vCPUs (AMD EPYC), summing to 68 s.", "BoltzTraP2, band interpolation and Boltzmann transport (16 atoms, 17 bands, 4,048 irreducible k-points): 76 s on 32 vCPUs (AMD EPYC).", "Together these used 4.3 vCPU-hours."]}}